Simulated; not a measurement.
{"property": "local vibrational modes of a defect", "host": "monoclinic ZrO₂", "formula": "ZrO2", "defect": "C on a site of O paired with an interstitial H", "symbol": "C_O–H_i", "charge": "+1", "space_group_of_the_host": "P2_1/c", "series": ["Local modes of an interstitial H paired with another defect, in monoclinic ZrO₂", "Local modes of C_O–H_i in monoclinic ZrO₂, by charge", "Local modes of C_O–H_i(+1) across hosts"], "method": "Every value is calculated by DFT, and not measured, in the plane-wave PAW program VASP 6.6.1, and is in the meta-GGA r²SCAN unless it's under another method's name. The cell has 72 sites, on the lattice of r²SCAN in our DFT code, with one mean-value k-point, a cutoff of 500 eV and the PAW files C_GW_new, H_GW, O_GW_new and Zr_sv_GW. Its charge has a uniform background, and its forces no correction for that. Each run began with a rough one in PBEsol, from neutral atoms, whose mismatch in charge can set off a BRMIX warning there. The form and spin that it starts from were the lowest at this charge in HSE06, in a search of many sites, shapes and spins in our DFT code, on an earlier build, in which this charge is stable for some Fermi levels. That leaves out states whose carrier spreads into the host's bands. Such a search misses a lower form in about 4% of cases. r²SCAN relaxed that start, and moved each light atom (H#1 and C#2) by ±0.02 Å along three axes. The other force constants began as the perfect supercell's in r²SCAN, with guessed springs for new bonds. Those that a local mode needs were then calculated, by further moves along it, until at least 95% of it lay along calculated moves. That analysis is by our own code. To compare methods, the screened hybrid HSE06 and the GGAs PBEsol and RPBE were each set to relax the defect in that cell, and to move it there along the highest of those modes, up to three (only the highest of a degenerate set), allowing for a small change in their shape. All keep that one lattice. Each method's own would change its values. A stretch's anharmonic levels solve Schrödinger's equation on r²SCAN's curve along that mode alone. That leaves out its coupling to bends, rotation and the neighbours' own motion, which matters most for H between two atoms or in a strong hydrogen bond. There is no dispersion term, spin–orbit coupling, temperature or zero-point expansion of the lattice.", "lab_check": "For modes of H, r²SCAN passed a check against 43 measured lines, mostly stretches, in Si, Ge, III–V and II–VI compounds and oxides. Taking the anharmonic fundamental where one is given, it was 3.3% off on average and 12% at worst, and its changes between defects in one host were 15% off, with the right sign in all 61 that were over 3%. Ten of those stretches have only a harmonic value, which was 5% too high on average. With the same anharmonic shifts, HSE06 was about 4% off (mostly too high), PBEsol 6% (mostly too low) and RPBE 3%. For modes of heavier atoms, r²SCAN passed a check against 45 measured lines in semiconductors, with none in an oxide. It found no mode for one. Its harmonic values of the rest were 2.0% off on average and 9% at worst, and its changes between defects in one host were 8% off, with the right sign in 269 of the 270 that were over 3%. HSE06 was about 2% off, and PBEsol and RPBE 3 to 4% too low. Over both H and heavier atoms, 45 isotope shifts were 4.6% off. Most of the measured lines were read in abstracts, reviews and tables, and no mode in a gap of the host's bands was among them.", "known_error": "In 95 defects in oxides, nitrides and other crystals with wide gaps, a cell of about twice this size changed local modes by 0.5% on average and 2.6% at most, but for one that relaxed otherwise. A 2×2×2 k-mesh changed those of about 120 defects by 0.2% on average and 3% at most. Harder PAW files at 950 eV changed 115 defects' modes by 0.5% on average and 7% at most. Moving every atom changed three defects' by at most 0.2%. A mode near a band's edge can count as local in one cell and not in another, and one can be missed if it's weakly localised, above all in a gap, or if it lies mostly on a displaced neighbour. Under 1,000 cm⁻¹ HSE06's values, which come from its forces, are now and then rough. ", "definitions": "A local mode here lies outside the perfect crystal's phonon bands (over 1% above their top, or in a gap and 2.5% clear of them), and has at least 30% of its kinetic energy on the light atoms and their neighbours. The defect's other atoms may have modes of their own, which are given apart, and only where they were calculated and lie over 2% above the bands. The point group is that of the atoms within about 3 Å of the defect, to 0.05 Å. Modes that it makes degenerate are given as one, at their mean, since the cell's shape and its k-points can split them, and can lower the point group too. Wavenumbers are harmonic unless they're called anharmonic, and are for each element's commonest isotope. Whether a mode shows in infrared absorption or Raman scattering isn't calculated. A light atom's force constants and own wavenumbers are with every other atom held, along its three principal axes, and aren't lines of a spectrum. Its quartiles are those of the wavenumbers among which its kinetic energy along that axis is shared once all atoms move. Inside the host's bands these are rough, since they rest mostly on the perfect crystal's force constants, and are no sharp lines. A small v is a vacancy.", "structure_in_r²SCAN": {"shape": "One H lies between the sites, with 1 C at 1.09 Å, 4 O at 2.07 to 2.41 Å and 1 Zr at 2.34 Å. One C lies between the sites, with 1 H at 1.09 Å, 1 O at 1.50 Å and 3 Zr at 2.20 to 2.80 Å. A 3-fold site of O is empty, 1.74 Å from the H and 1.07 Å from the C. Those two atoms are 1.09 Å apart.", "point_group": "C1", "atoms_Å": {"H#1": "0.000 0.000 0.000", "C#2": "-0.665 0.855 0.118", "O#3": "-0.556 1.622 -1.164", "Zr#4": "0.512 2.674 0.475", "Zr#5": "-2.605 -0.095 0.783", "Zr#6": "0.878 0.304 -2.150"}, "largest_force_left_eV/Å": 0.006}, "electrons_in_r²SCAN": {"net_spin_μB": 0, "least_gap_within_one_spin_at_the_k_point_eV": 2.68, "energies_of_other_net_spins_above_it_unrelaxed_eV": {"2 μB": 2.51}}, "top_of_the_host's_phonon_bands_in_r²SCAN": "806 cm⁻¹, from the force constants of a perfect cell of 144 sites. Those lack the long-range field of the longest longitudinal optical waves, which may lie higher, or in a gap. Without that field a gap among the optical bands can also close, and a mode in it then isn't listed.", "local_modes": [{"r²SCAN_wavenumber_cm⁻¹": 3101, "degeneracy": 1, "lies": "285% above the host's phonon bands", "motion": "It mainly stretches C#2–H#1.", "shares_of_its_kinetic_energy": {"H#1": 0.93, "C#2": 0.07}, "moves_for_a_longest_of_1": {"H#1": "0.60 -0.79 -0.10", "C#2": "-0.05 0.06 0.01"}, "changes_of_bonds_with_those_moves": {"H#1–C#2": 1.08, "H#1–Zr#6": -0.21}, "isotopes_in_r²SCAN": [{"change": "D in place of H at H#1", "wavenumber_cm⁻¹": 2271, "shift_cm⁻¹": -830.6, "ratio_of_H's_to_D's": 1.366}, {"change": "¹³C in place of ¹²C at C#2", "wavenumber_cm⁻¹": 3093, "shift_cm⁻¹": -8.3}], "anharmonic_in_r²SCAN": {"fundamental_cm⁻¹": 2986, "change_from_the_harmonic_%": -3.7, "first_overtone_cm⁻¹": 5857, "fundamental_with_D_cm⁻¹": 2209, "ratio_of_H's_to_D's": 1.352, "change_in_C#2–H#1_in_Å_and_energy_in_eV": ["-0.275 2.226", "-0.138 0.409", "0.000 0.000", "0.138 0.242", "0.275 0.767", "0.413 1.389"]}, "by_method_cm⁻¹": {"r²SCAN": 3101, "HSE06": 3110, "PBEsol": 2961, "RPBE": 3059}, "methods'_range_as_%_of_their_mean": 4.9}, {"r²SCAN_wavenumber_cm⁻¹": 1373, "degeneracy": 1, "lies": "70% above the host's phonon bands", "motion": "H#1 moves across its bond to C#2: a bend, or wag.", "shares_of_its_kinetic_energy": {"H#1": 0.9, "C#2": 0.06, "O#3": 0.04}, "moves_for_a_longest_of_1": {"H#1": "-0.22 -0.35 0.91", "C#2": "0.04 -0.03 -0.05", "O#3": "-0.03 0.05 -0.01"}, "changes_of_bonds_with_those_moves": {"H#1–Zr#6": 0.97}, "isotopes_in_r²SCAN": [{"change": "D in place of H at H#1", "wavenumber_cm⁻¹": 1024, "shift_cm⁻¹": -349.3, "ratio_of_H's_to_D's": 1.341}, {"change": "¹³C in place of ¹²C at C#2", "wavenumber_cm⁻¹": 1370, "shift_cm⁻¹": -2.9}, {"change": "¹⁸O in place of ¹⁶O at O#3", "wavenumber_cm⁻¹": 1370, "shift_cm⁻¹": -3.2}], "by_method_cm⁻¹": {"r²SCAN": 1373, "HSE06": 1384, "PBEsol": 1314, "RPBE": 1332}, "methods'_range_as_%_of_their_mean": 5.1}, {"r²SCAN_wavenumber_cm⁻¹": 866, "degeneracy": 1, "lies": "7% above the host's phonon bands", "motion": "It mainly stretches O#3–C#2.", "shares_of_its_kinetic_energy": {"C#2": 0.63, "O#3": 0.31}, "moves_for_a_longest_of_1": {"H#1": "0.28 -0.08 0.00", "C#2": "-0.37 -0.69 0.62", "O#3": "-0.09 0.31 -0.51"}, "changes_of_bonds_with_those_moves": {"C#2–O#3": 1.5, "C#2–Zr#4": 0.7, "C#2–Zr#5": -0.82, "C#2–Zr#6": 0.57}, "isotopes_in_r²SCAN": [{"change": "¹³C in place of ¹²C at C#2", "wavenumber_cm⁻¹": 845, "shift_cm⁻¹": -20.9}, {"change": "¹⁸O in place of ¹⁶O at O#3", "wavenumber_cm⁻¹": 851, "shift_cm⁻¹": -14.3}], "by_method_cm⁻¹": {"r²SCAN": 866, "HSE06": 908, "PBEsol": 891, "RPBE": 854}, "methods'_range_as_%_of_their_mean": 6.1}], "light_atoms_in_r²SCAN": [{"atom": "H#1", "neighbours_Å": {"C#2": 1.089, "Zr#6": 2.342}, "angle_between_them_°": 103, "principal_axes": [{"axis": "-0.60 0.80 0.09", "force_constant_eV/Å²": 33.2, "own_wavenumber_cm⁻¹": 2995, "quartiles_cm⁻¹": [3100, 3100, 3100]}, {"axis": "-0.28 -0.31 0.91", "force_constant_eV/Å²": 6.35, "own_wavenumber_cm⁻¹": 1309, "quartiles_cm⁻¹": [1370, 1370, 1370]}, {"axis": "0.75 0.52 0.41", "force_constant_eV/Å²": 1.56, "own_wavenumber_cm⁻¹": 648, "quartiles_cm⁻¹": [640, 690, 700]}], "harmonic_zero_point_energy_saved_by_D_meV": 87}, {"atom": "C#2", "neighbours_Å": {"H#1": 1.089, "O#3": 1.498, "Zr#4": 2.196, "Zr#5": 2.261, "Zr#6": 2.798}, "principal_axes": [{"axis": "-0.54 0.84 0.08", "force_constant_eV/Å²": 41.3, "own_wavenumber_cm⁻¹": 968, "quartiles_cm⁻¹": [390, 490, 560]}, {"axis": "-0.66 -0.48 0.59", "force_constant_eV/Å²": 24.9, "own_wavenumber_cm⁻¹": 750, "quartiles_cm⁻¹": [540, 870, 870]}, {"axis": "-0.53 -0.26 -0.81", "force_constant_eV/Å²": 10.7, "own_wavenumber_cm⁻¹": 492, "quartiles_cm⁻¹": [260, 500, 590]}]}], "bonds_by_method_Å": {"H#1–C#2": {"r²SCAN": 1.089, "HSE06": 1.091, "PBEsol": 1.107, "RPBE": 1.094}}, "host_crystal": {"primitive_cell_Å": ["5.1534 0.0000 -0.0098", "0.0000 5.2249 0.0000", "-0.8617 0.0000 5.2606"], "supercell_matrices": {"72 sites": [[-1, 1, 1], [-1, -1, 1], [1, 0, 2]]}}, "run_times": ["r²SCAN relaxation, force constants and local modes, in VASP, in the small cell (73 atoms): 2,716 s on 16 vCPUs (AMD EPYC).", "HSE06 relaxation and displacements, in VASP, in the small cell (73 atoms): 3,156 s on 32 vCPUs (AMD EPYC).", "PBEsol relaxation and displacements, in VASP, in the small cell (73 atoms): 540 s on 16 vCPUs (AMD EPYC).", "RPBE relaxation and displacements, in VASP, in the small cell (73 atoms): 527 s on 16 vCPUs (AMD EPYC).", "r²SCAN single point at another spin, in VASP, in the small cell (73 atoms): 218 s on 16 vCPUs (Intel Xeon)."]}